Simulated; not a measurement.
{"formula": "YBi7Ti6O24", "space_group": "P1", "property": "effective masses", "method": {"name": "r²SCAN without spin–orbit coupling or phonons, as the bare bands' conductivity masses, averaged over each edge's carriers at 300 K", "program": "The DFT code and BoltzTraP2 26.3.1"}, "notes": ["A carrier's mass is the harmonic mean over directions.", "The distance to the next band is the least at one k-point, among the states within 0.1 eV of the edge.", "Spin–orbit coupling on its heavy atoms can change the masses markedly.", "Values are capped at 50 mₑ. A heavier mass is only rough, and the interpolation's noise can make it far too light.", "Coordinates of k are in the reciprocal axes of the conventional cell."], "caution": "Some of these results are doubtful; see the notes after them.", "structure": {"cell": {"a": 5.376, "b": 5.434, "c": 16.879, "alpha": 80.74, "beta": 89.97, "gamma": 89.63}, "sites": [["Y", "1a", 0.0004, -0.0004, 0.0001], ["Bi", "1a", 0.0031, 0.1528, 0.7384], ["Bi", "1a", 0.0151, 0.8895, 0.2868], ["Bi", "1a", 0.4695, 0.3913, 0.2865], ["Bi", "1a", 0.4803, 0.6511, 0.737], ["Bi", "1a", 0.4812, 0.496, 0.0061], ["Bi", "1a", 0.5097, 0.7985, 0.441], ["Bi", "1a", 0.9759, 0.297, 0.4407], ["Ti", "1a", 0.4987, 0.8991, 0.1249], ["Ti", "1a", 0.496, 0.167, 0.6124], ["Ti", "1a", 0.4981, 0.0245, 0.8804], ["Ti", "1a", 0.979, 0.5262, 0.881], ["Ti", "1a", 0.9836, 0.3949, 0.1244], ["Ti", "1a", 0.9854, 0.6673, 0.6123], ["O", "1a", 0.0588, 0.3339, 0.2295], ["O", "1a", 0.0566, 0.5403, 0.7667], ["O", "1a", 0.1868, 0.7741, 0.9059], ["O", "1a", 0.1949, 0.6782, 0.0869], ["O", "1a", 0.2138, 0.3686, 0.6328], ["O", "1a", 0.2334, 0.5689, 0.3679], ["O", "1a", 0.2486, 0.0692, 0.3676], ["O", "1a", 0.2649, 0.8692, 0.6322], ["O", "1a", 0.2684, 0.1682, 0.0901], ["O", "1a", 0.2681, 0.2589, 0.9034], ["O", "1a", 0.4205, 0.0412, 0.766], ["O", "1a", 0.4232, 0.8295, 0.2304], ["O", "1a", 0.5322, 0.2167, 0.5093], ["O", "1a", 0.5817, 0.9156, 0.9947], ["O", "1a", 0.6801, 0.5737, 0.1242], ["O", "1a", 0.6821, 0.7023, 0.8637], ["O", "1a", 0.7289, 0.3995, 0.6488], ["O", "1a", 0.7331, 0.5703, 0.3676], ["O", "1a", 0.7498, 0.8982, 0.6498], ["O", "1a", 0.7502, 0.0702, 0.3682], ["O", "1a", 0.7893, 0.0787, 0.1233], ["O", "1a", 0.7889, 0.201, 0.8668], ["O", "1a", 0.909, 0.415, 0.9946], ["O", "1a", 0.9475, 0.7187, 0.5093]], "relaxed_in": "r²SCAN", "starting_structure": "a guess, made by putting other elements into another crystal's structure, and relaxing or resizing it with learned potentials"}, "values": {"electron_mass_mₑ": 1.3, "electron_masses_by_direction_mₑ": {"along b": 0.87, "along a": 0.92, "normal to the ab plane": "over 50"}, "electron_density_of_states_mass_mₑ": 1.7, "effective_density_of_conduction_states_at_300_K_per_cm3": 5.6e+19, "conduction_bottom_at": "Γ", "distance_to_the_next_conduction_band_eV": 0.33, "hole_mass_mₑ": 7.1, "hole_masses_by_direction_mₑ": {"at 4° from b": 2.8, "at 4° from a": 18, "normal to the ab plane": "over 50"}, "hole_density_of_states_mass_mₑ": 8.2, "effective_density_of_valence_states_at_300_K_per_cm3": 5.9e+20, "valence_top_at": "near k = (0.21, 0.5, 0.08)", "distance_to_the_next_valence_band_eV": 0.27}, "ground_state": {"method": "r²SCAN", "program": "dft", "energy_above_hull_meV_per_atom": 1, "magnetic_order": "none"}, "notes_on_the_results": {"notes": ["Electrons, whose edge lies at Γ: 0.87 mₑ along b, 0.92 along a and 73000 normal to the ab plane, with a harmonic mean of 1.35. Their density-of-states mass, with all bands and valleys, is 1.70 mₑ. At the edge's own wavevector, the next band lies 0.37 eV higher. Among the states within 0.1 eV of the edge, that vertical distance falls to about 0.33 eV.", "Holes, whose edge lies at a point near k = (0.21, 0.5, 0.08): 2.76 mₑ at 4° from b, 17.8 at 4° from a and 710 normal to the ab plane, with a harmonic mean of 7.14. Their density-of-states mass, with all bands and valleys, is 8.24 mₑ. At the edge's own wavevector, the next band lies 0.38 eV lower. Among the states within 0.1 eV of the edge, that vertical distance falls to about 0.27 eV.", "HSE06 puts the valence top at zone-boundary point k = (0.5, 0.5, 0.5), so the holes' masses may differ from these.", "The remaining notes are on the crystal's structure and ground state.", "Without spin–orbit coupling, a wide gap in r²SCAN of an oxide of Bi is typically within about 10% of the measured edge of absorption."], "on_the_method": {"known_error": "We have no test on bands as narrow as its holes', whose masses depend strongly on the functional, and whose real carriers often hop as small polarons."}}, "run_times": {"this_property": ["r²SCAN single point with band energies, 6 runs (38 atoms, 24 k-points): from 20 s (bands at 1 k-point) to 3.2 min (bands at 320 k-points) on 16 vCPUs (AMD EPYC), summing to 12 min.", "BoltzTraP2, band interpolation and Boltzmann transport (38 atoms, 7 bands, 479 irreducible k-points): 6 s on 4 vCPUs (AMD EPYC).", "Together these used 3.1 vCPU-hours."]}}